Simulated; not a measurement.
{"film": "amorphous InGaZnO₄ of low density (5.24 g/cm³)", "defect": "an added N₂ molecule", "series": "N₂ molecules in amorphous InGaZnO₄ of low density (5.24 g/cm³), from site to site", "method": "Plane-wave PAW DFT in our DFT code, at the one k-point (¼, ¼, ¼) and at the film's own fixed lattice. r²SCAN found the structures, with the middle of a smooth cutoff at 330 eV in the searches and then at 540 eV. HSE06, DD-PBE0 and HISS are single points at those structures, at 510 eV. DD-PBE0 has 1/ε∞ = 0.307 of exact exchange, by the film's calculated ε∞, and HISS is a double range-separated hybrid. An even number of electrons was relaxed without spin, and then tested for a lower magnetic state in r²SCAN, but not in the hybrids. \"HSE06, relaxed\" is no single point, but has each structure converged again in HSE06. At each charge DFT relaxed starting structures about the site. Where a first round of those gave a form of the wanted sort, with an even number of electrons, a learned potential proposed more. The lowest form of that sort was taken, which needn't be the lowest in the cell. Where hops were searched, it then settled, step by step, into any lower minimum that it reaches with its charge kept, either over less than 0.2 eV or, if that minimum is no hop away, by a way no higher than its lowest hop. The film wasn't annealed about it. Only whole, neutral N₂ was searched. The first starts lay within about 3.5 Å of the chosen O, and were followed wherever they relaxed to. No dispersion correction was added, which would lower a molecule's energy in the film. Its turning and rattling are treated as harmonic vibrations, which is crude in a wide void. A hop moves the defect by over 1.5 Å, or changes which anions are bonded to each other. It keeps its charge all the way, and in r²SCAN has a barrier back of at least 0.15 eV. Ways on which the charge leaves for a band weren't aimed at, and don't count. A hop may only cross the void that it's in, and leaving that can take several times as much, so the lowest doesn't show how mobile it is. It starts beside its cell's widest void, so the barriers to leaving that are probably higher than those between narrower places. A hop's barrier is r²SCAN's highest saddle over the start, with no zero-point energy or correction for images. Where it has several, those within 0.1 eV of that one were tested too, and some lower ones, as where its prefactor is large. Its rate adds the waiting time over any of them that lengthens the wait by a quarter or more in some method. An untested one may still be the slowest. A rate is along that one way, and counts no time in any minimum but the start. A hop's end may fall further. A single hop may be undone, so these aren't the activation energies of diffusion. Climbing-image nudged elastic bands (NEBs) ran towards the likeliest neighbouring minima. A saddle was sought at each hump, and any that converged was relaxed down both sides, until saddles, or NEBs with no hump, joined the two ends, or a few rounds had run. The lowest hops found are given, with each sort of end in turn. Rates are from harmonic transition-state theory with quantum modes and no thermal expansion, times Skodje and Truhlar's tunnelling factor for a parabolic barrier. A prefactor is one saddle's rate divided by exp(−barrier/kT), so it includes the zero-point energy, which the barrier leaves out. Every method's rate has r²SCAN's prefactor, in which any other mode within 15 cm⁻¹ of zero counts as 15. The modes are the whole cell's, at the lower cutoff. Structures and charges are r²SCAN's. A way that was still unjoined after a few rounds of NEBs was dropped, unless those put it under every joined hop, in which case more were run. In, Ga and Zn count as bonded to O, F or N within 2.65, 2.35 and 2.5 Å, and to Cl within 0.35 more. Two anions are bonded within 2.1 Å, or 2.3 with Cl. A metal's count of O leaves out an added O₂. Its bond to O is broken or made if it passes that length by 0.15 Å on both sides.", "film's_making": "The film is modelled by 8 cubic, periodic and stoichiometric cells of 168 atoms, with no surface and no hydrogen of their own. A learned potential cooled each from a melt, at 10 K/ps from 1,900 to 700 K, in a swollen box that it then released, which left it less dense, with wider voids. r²SCAN relaxed the cells to zero pressure, though a cube keeps a shear stress of about 1 GPa, and aged them: it put a vacancy (neutral, and +2) or a proton at each O, or a hydride beside each metal atom, relaxed, undid that and relaxed again, and kept any form that was over 0.04 eV lower with no O–O or metal–metal bond. A wider search can still find lower ones. A sputtered or ALD film isn't made so, and its structure may differ.", "known_errors": "At 14 sites of seven such defects in two compositions, r²SCAN's search was repeated with about twice the starts and paths. Two, of F and Cl in an O's place, found lower starts and hadn't ended. Of the others' 14 lowest barriers, eight stayed within 0.05 eV, and six fell, by 3 to 23%, so a lower hop is often missed. Converged again in cells four times as large, in r²SCAN at the lower cutoff, 13 barriers moved by 0.06 eV (root mean square; 4% of their mean), and one of them by about 20%. Another, which moves 26 atoms, didn't converge there. At the same structures, 94 r²SCAN barriers, none of them O₂'s, differed in VASP by 0.05 eV (root mean square; 4% of their mean), and the oxide ion's by 9%. Against the RPA at the same structures, 131 barriers of F, Cl, N₂ and the oxide ion differed by 8% in r²SCAN, 4% in HSE06, 5% in DD-PBE0 and 14% in HISS (root mean squares, over their mean of 1.3 eV). These defects' prefactors weren't tested, and nor was the harmonic approximation.", "lab_check": "We know of no measured barrier or rate that is surely this defect's, so these values are unchecked.", "cell": {"atoms": "In24 Ga24 Zn24 O96", "side_Å": 13.43, "film's_density_g/cm³": 5.24}, "site": "cell 1, site 143, an O that was chosen beside its cell's widest void", "charges": [{"charge": "0", "start": {"it_is": "an N₂ molecule", "bonds": ["N–N at 1.093 Å"], "its_anions": [{"atom": "N", "its_metals_(and_how_many_O_each_has)": "none", "Bader_charge_e": -0.03}, {"atom": "N", "its_metals_(and_how_many_O_each_has)": "none", "Bader_charge_e": 0.0}]}, "search": "12 relaxations at neighbouring places, 12 NEBs and 9 saddles, some of which may be the same", "hops": [{"hop": "N₂ moves to another place", "its_move_Å": 6.49, "saddles_on_the_way": 1, "film's_change": {"furthest_move": "N by 6.72 Å", "move_over_0.5_Å": "2 N"}, "saddle": {"its_unstable_mode_moves_most": "N", "bonds": ["N–N at 1.095 Å"], "its_anions": [{"atom": "N", "its_metals_(and_how_many_O_each_has)": "none", "Bader_charge_e": -0.07}, {"atom": "N", "its_metals_(and_how_many_O_each_has)": "none", "Bader_charge_e": -0.01}], "atoms_within_3.5_Å_of_the_moving_N_xyz": "N 0.00 0.00 0.00; N 0.66 -0.57 0.66; Zn -0.57 -1.47 -2.04; O 1.39 -1.42 -1.68; O 0.59 1.85 1.73; O -2.19 -1.37 -1.08; O -1.21 -1.16 2.26; Zn -0.67 0.74 2.70; Ga 2.14 0.21 -2.01; O 2.74 1.10 -0.54; Ga 2.19 1.98 0.92; In -2.83 -0.82 1.02; O 0.98 1.15 -3.13", "imaginary_wavenumber_cm⁻¹": 83}, "end": {"it_is": "an N₂ molecule", "bonds": ["N–N at 1.094 Å"], "its_anions": [{"atom": "N", "its_metals_(and_how_many_O_each_has)": "none", "Bader_charge_e": -0.01}, {"atom": "N", "its_metals_(and_how_many_O_each_has)": "none", "Bader_charge_e": -0.04}]}, "end_over_the_start_eV": {"r²SCAN": 0.24, "HSE06": 0.33, "DD-PBE0": 0.32, "HISS": 0.31, "HSE06, relaxed": 0.33}, "barrier_eV": {"r²SCAN": 1.67, "HSE06": 1.83, "DD-PBE0": 1.8, "HISS": 1.8, "HSE06, relaxed": 1.84}, "barrier's_range_across_methods": {"eV": 0.18, "percent_of_their_mean": 10}, "zero-point_change_eV": 0.04, "rates": {"100 °C": {"prefactor_THz": 0.019, "log10_of_the_rate_per_second": {"r²SCAN": -12.2, "HSE06": -14.5, "DD-PBE0": -14.0, "HISS": -14.0, "HSE06, relaxed": -14.6}, "range_in_decades": 2.4}, "250 °C": {"prefactor_THz": 0.02, "log10_of_the_rate_per_second": {"r²SCAN": -5.8, "HSE06": -7.4, "DD-PBE0": -7.0, "HISS": -7.0, "HSE06, relaxed": -7.4}, "range_in_decades": 1.7}, "400 °C": {"prefactor_THz": 0.02, "log10_of_the_rate_per_second": {"r²SCAN": -2.2, "HSE06": -3.4, "DD-PBE0": -3.2, "HISS": -3.2, "HSE06, relaxed": -3.5}, "range_in_decades": 1.3}}}], "barriers_of_the_other_hops_that_were_found,_in_r²SCAN_at_the_lower_cutoff_eV": [2.3]}], "note_on_the_runs": "A run of rough relaxations has up to four, with the time of all and the steps of the longest.", "run_times": ["rough r²SCAN relaxations of a search, in our DFT code, 3 runs (170 atoms): 826 to 1,150 s each on 4 vCPUs (AMD EPYC).", "rough r²SCAN bands, with their saddles and descents, in our DFT code, 12 runs (170 atoms): 257 to 6,193 s each on 4 vCPUs (AMD EPYC, Intel Xeon).", "r²SCAN saddle search and single point, in our DFT code (170 atoms): 457 s on 8 vCPUs (AMD EPYC 9755).", "single points in HSE06, DD-PBE0, HISS, with the search for lower states, in our DFT code, 2 runs (170 atoms): 42 to 65 s each on one H100.", "HSE06 saddle search and single point, in our DFT code (170 atoms): 42 s on one H100.", "r²SCAN relaxation and single point, in our DFT code (170 atoms): 327 s on 8 vCPUs (AMD EPYC 9755).", "HSE06 relaxation and single point, in our DFT code (170 atoms): 31 s on one H100.", "the whole cell's rough r²SCAN force constants, by finite differences, in our DFT code, 2 runs (170 atoms): 225 to 258 s each on one H100."]}